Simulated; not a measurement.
{"formula": "La3Ge7", "space_group": "Cmmm", "property": "Bader charges", "method": {"name": "r²SCAN, with Bader's analysis of the density", "program": "our DFT code", "known_error": "In our tests on over 100 crystals, our DFT code's and VASP's mean charges of an element differed by 0.01 e in the median, and by about 0.3 e at most, in perchlorates, where our DFT code's match a calculation with all the electrons."}, "notes": ["Sites are numbered by element in the order of the structure's list, and are given only where an element's atoms differ by 0.05 e or more.", "A Bader charge is not an oxidation state: in a salt it's usually smaller, and in an alloy it also counts how the atoms share the space.", "Our own script averages the atoms' charges, and gives any maximum of the density on a bond between two like atoms of a non-metal or metalloid to those atoms.", "Electrons between the atoms, as in an electride, count as an atom's unless the density has a maximum there."], "structure": {"cell": {"a": 4.179, "b": 26.193, "c": 4.315}, "sites": [["La", "2a", 0, 0, 0], ["La", "4i", 0, 0.1784, 0], ["Ge", "2c", 0.5, 0, 0.5], ["Ge", "4i", 0, 0.4108, 0], ["Ge", "4j", 0, 0.0899, 0.5], ["Ge", "4j", 0, 0.2788, 0.5]], "relaxed_in": "r²SCAN", "starting_structure": "a guess, made by putting other elements into another crystal's structure, and relaxing or resizing it with learned potentials"}, "values": {"mean_charges_e": {"La": 1.42, "Ge": -0.61}, "charges_of_unlike_sites_e": {"La1": 1.34, "La2": 1.46, "Ge1": -0.4, "Ge2": -0.56, "Ge3": -0.51, "Ge4": -0.86}, "mean_basin_volumes_Å3": {"La": 21.8, "Ge": 24.4}}, "ground_state": {"method": "r²SCAN", "program": "our DFT code", "energy_above_hull_meV_per_atom": 141, "magnetic_order": "none"}, "run_times": {"this_property": ["Our DFT code, r²SCAN single point with Bader charges (10 atoms, 480 k-points): 13 s on 16 vCPUs (AMD EPYC)."]}}